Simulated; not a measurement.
{"formula": "GdYB8", "space_group": "Cmmm", "property": "magnetic ground state among collinear orders", "method": {"name": "r²SCAN", "program": "dft", "known_error": "On compounds whose moments are Gd's in our tests, it told rightly whether a magnet has a net moment or is an antiferromagnet in 74 of 88, and gave a net moment to 14 of the 68 antiferromagnets. Its competing phases and elements may have used any of our builds. Put on one zero, their energies agreed within 0.13 meV per atom in nine of ten, but about one magnetic run in fifty ended in another state."}, "notes": ["The moments are spins alone, and a site's is that within a sphere whose radius is about 0.4 of its atom's shortest bond.", "r²SCAN can choose the wrong magnetic order in a metal."], "caution": "Some of these results are doubtful; see the notes after them.", "values": {"magnetic_order": "antiferromagnetic", "kind_of_order_is_decided_in_this_method": true, "net_moment_μB_per_formula_unit": 0.0, "site_moments_μB": {"Gd": [6.99, -6.99]}, "list_of_orders": [{"order": "the ground state's order (spins opposed in all of the Gd–Gd pairs at 3.67 Å, none at 4.03 Å and all at 5.23 Å)", "energy_meV_per_magnetic_atom": -14.6}, {"order": "spins opposed in none of the Gd–Gd pairs at 3.67 Å, none at 4.03 Å and half at 5.23 Å", "energy_meV_per_magnetic_atom": -6.3}, {"order": "spins opposed in all of the Gd–Gd pairs at 3.67 Å, all at 4.03 Å and half at 5.23 Å", "energy_meV_per_magnetic_atom": -5.4}, {"order": "spins opposed in none of the Gd–Gd pairs at 3.67 Å, all at 4.03 Å and half at 5.23 Å", "energy_meV_per_magnetic_atom": -4.9}, {"order": "parallel spins", "energy_meV_per_magnetic_atom": 0}]}, "structure": {"cell": {"a": 10.043, "b": 10.094, "c": 4.031}, "sites": [["Gd", "4g", 0.1827, 0, 0], ["Y", "4i", 0, 0.3181, 0], ["B", "4h", 0.4124, 0, 0.5], ["B", "4j", 0, 0.0872, 0.5], ["B", "8m", 0.25, 0.25, 0.2033], ["B", "8q", 0.1427, 0.1817, 0.5], ["B", "8q", 0.1813, 0.3568, 0.5]], "relaxed_in": "r²SCAN", "starting_structure": "a guess, made by putting other elements into another crystal's structure, and relaxing or resizing it with learned potentials"}, "ground_state": {"method": "r²SCAN", "program": "dft", "energy_above_hull_meV_per_atom": 0}, "notes_on_the_results": {"notes": ["By their coarse meshes of k-points, the list's energies can be several meV off.", "Spins are opposed in all of the Gd–Gd pairs at 3.67 Å and in none at 4.03 Å. The spins form alternating (110) layers, 2.6 to 4.5 Å apart.", "This is the lowest state found from 12 collinear starts. The list's distances and energies, per Gd, are from rougher runs with fewer k-points, on the structure relaxed from parallel spins. With the full k-points, and relaxed only where that promised a gain, this state lies 15.6 meV per Gd below parallel spins. Relaxing this order promised next to no gain, so its structure is the one to which the parallel start relaxed. The list leaves out further states, from −4.8 up."]}}